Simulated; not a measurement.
{"material": "P-3m1 Ba₅Ta₄O₁₅(0001) on P-3m1 Mg₃Nb₆O₁₁(0001)", "family": "junctions of semiconductors and insulators", "design": {"substrate": "Mg3Nb6O11", "film": "Ba5Ta4O15", "fit": 1}, "method": "One abrupt interface between two stoichiometric slabs in vacuum, at 0 K, with the film strained to the substrate. Indices are on the axes of each space group's standard setting. Each crystal was relaxed beforehand in r²SCAN+rVV10 in VASP. The learned potential PET-MAD ranked its faces and endings, and with D3 chose the arrangement, and but for magnetic metals and some other magnets set the film's thinning and inner displacements and each slab's far face, which DFT holds as they are. r²SCAN+rVV10 in our DFT code (PAW, 480 eV, dipole correction) relaxed up to 6 Å on each side of the interface, and the same atoms of each slab alone, for up to three pairs of endings. The values are those of the pair with the highest work of separation less the cost of its two cuts, which is the potential's less what the bare slabs gain in DFT. Band edges are those of the unstrained bulk crystals in HSE06, plus any spin–orbit shift from r²SCAN in VASP, lined up by the atoms' potentials in each slab's middle, and followed to the interface along any field there.", "check_against_measurements": {"summary": "The valence offsets were compared with published measurements on 103 pairs, whatever face was measured, and the conduction offsets on 40, many of them derived from measured gaps. They were 0.91 and 0.93 eV off (root mean square). Half of the valence offsets were within 0.38 eV, but 19 missed by over 1 eV, and the worst by 3.9 eV. Sorted afterwards, those with a face that is said to be made neutral by a partly filled plane, or with a warning of a field, did no better than predicting no change, and those with a gap of over 6 eV were about 1.2 eV off. The work and the dipole are unchecked. About a fifth of the library was added after this comparison: most of its magnets, ordered alloys and semimetals, every crystal of over 24 atoms, and those with Pr, Nd or a noble gas.", "properties": {"valence offset": {"bar": "missed, with a mean error in a change of 0.92 eV, against a bar of 0.35 and 1.76 for predicting no change", "least_change_taken_as_resolved": "0.95 eV"}, "conduction offset": {"bar": "missed, with a mean error in a change of 0.70 eV, against a bar of 0.35 and 1.42 for predicting no change", "least_change_taken_as_resolved": "0.95 eV"}}}, "warnings": ["Nothing tests how far the two crystals would react in time, or whether this interface could be grown. Other faces, endings or oxygen contents can give very different values."], "caution": "Some of these results are doubtful; see the notes after them.", "substrate": {"formula": "Mg3Nb6O11", "space_group": "P-3m1", "lattice_lengths_A": [6.031, 6.031, 7.445], "face": "(0001)", "cells_in_the_ending": 2, "outer_planes_before_relaxing": "Mg, Mg₂ at 0.6 Å, O₈ at 1.3 Å, Nb₆ at 2.6 Å", "on_the_relaxed_bare_face": "each element's outermost atom lies at a depth of 0.0 Å for Mg, 1.2 Å for O and 2.5 Å for Nb", "hse06_gap_eV": 1.18, "r2scan_rvv10_gap_without_spin_orbit_coupling_eV": 0.48, "spin_orbit_coupling_included": true, "bare_ionisation_energy_eV": 3.71, "bare_electron_affinity_eV": 2.53}, "film": {"formula": "Ba5Ta4O15", "space_group": "P-3m1", "lattice_lengths_A": [5.779, 5.779, 11.782], "face": "(0001)", "cells_in_the_ending": 1, "outer_planes_before_relaxing": "Ba, O₃ at 0.5 Å, Ta at 1.4 Å, BaO₃ at 2.8 Å", "on_the_relaxed_bare_face": "each element's outermost atom lies at a depth of 0.0 Å for Ba, 0.2 Å for O and 1.0 Å for Ta", "note": "The lattice lengths are the unstrained crystal's, and the bare levels the strained film's.", "hse06_gap_eV": 4.35, "r2scan_rvv10_gap_without_spin_orbit_coupling_eV": 3.53, "spin_orbit_coupling_included": true, "bare_ionisation_energy_eV": 6.13, "bare_electron_affinity_eV": 1.78}, "fit": "2 cells of Ba₅Ta₄O₁₅(0001) on 2 of Mg₃Nb₆O₁₁(0001), with [11-20] along [2-1-10], in 63.0 Å² and 216 atoms; the film is strained by +4.4% and +4.4% in the plane and −2.8% along its normal", "values": {"valence_offset_eV": -3.71, "conduction_offset_eV": -0.54, "work_of_separation_J_per_m2": 2.01, "shortest_distance_across_A": 2.0, "interface_dipole_eV": -1.29, "alignment": "staggered (type II), with the lower conduction edge in Ba₅Ta₄O₁₅ and the higher valence edge in Mg₃Nb₆O₁₁"}, "standard_errors": {}, "definitions": {"valence_offset_eV": "The film's valence edge less the substrate's.", "conduction_offset_eV": "The film's conduction edge less the substrate's.", "work_of_separation_J_per_m2": "The energy to part the interface into two relaxed slabs, with the film still strained.", "shortest_distance_across_A": "The shortest distance between an atom of the substrate and one of the film.", "interface_dipole_eV": "How far joining raises the film's levels against the substrate's, from where a common vacuum level puts them."}, "search": ["the learned potential PET-MAD, with D3's dispersion, relaxed 32 placings, and has a work of separation of 2.14 J/m² for this one", "Mg₃Nb₆O₁₁(0001) is made neutral by a partly filled outer plane, and ends, before relaxing and in 2 cells of its face, in Mg, Mg₂ at 0.6 Å, O₈ at 1.3 Å, Nb₆ at 2.6 Å", "Ba₅Ta₄O₁₅ ends, before relaxing and in one cell of its face, in Ba, O₃ at 0.5 Å, Ta at 1.4 Å, BaO₃ at 2.8 Å"], "other_endings": [], "bonding": "shortest distance across 2.00 Å (O–Mg, the film's atom first); contacts within 1.17 times their covalent radii and 0.7 Å of both atoms' shortest: O–Mg 6.3 per nm² at 2.00–2.03 Å, Ba–O 7.9 per nm² at 2.47–3.13 Å", "structure": {"cell_A": [[-3.016, 5.223, 0.0], [-9.047, -5.223, 0.0], [0.0, 0.0, 57.6]], "symbols": "Mg Mg Mg O O O O O O O O Nb Nb Nb Nb Nb Nb O O O O O O Nb Nb Nb Nb Nb Nb O O O O O O O O Mg Mg Mg Mg Mg Mg O O O O O O O O Nb Nb Nb Nb Nb Nb O O O O O O Nb Nb Nb Nb Nb Nb O O O O O O O O Mg Mg Mg Mg Mg Mg O O O O O O O O Nb Nb Nb Nb Nb Nb O O O O O O Nb Nb Nb Nb Nb Nb O O O O O O O O Mg Mg Mg Ba O O O Ta Ba O O O Ta Ba O O O Ta O O O Ba Ta O O O Ba Ba O O O Ta Ba O O O Ta Ba O O O Ta O O O Ba Ta O O O Ba Ba O O O Ta Ba O O O Ta Ba O O O Ta O O O Ba Ta O O O Ba Ba O O O Ta Ba O O O Ta Ba O O O Ta O O O Ba Ta O O O Ba", "substrate_atoms": 120, "positions_from_the_learned_potential_A": [[-12.02, 0.02, 6.63], [-2.99, -1.72, 7.59], [-9.07, -1.75, 7.5], [-6.02, 1.68, 7.99], [-4.37, 4.44, 7.84], [-4.57, -0.83, 7.99], [-9.04, -3.62, 7.88], [-7.51, -0.85, 8.01], [-10.67, -0.8, 7.88], [-2.99, 1.76, 8.19], [-6.05, -3.49, 8.18], [-3.01, 3.61, 9.24], [-4.63, 0.81, 9.17], [-1.4, 0.81, 9.24], [-6.03, -1.61, 9.17], [-7.64, -4.41, 9.25], [-7.42, 0.81, 9.16], [-10.53, -2.6, 10.35], [-4.54, 2.63, 10.35], [-3.01, -0.02, 10.35], [-4.52, -2.61, 10.36], [-7.56, -2.61, 10.36], [-9.05, -0.01, 10.36], [-6.03, 1.6, 11.5], [-4.41, 4.42, 11.51], [-4.64, -0.81, 11.5], [-9.04, -3.61, 11.51], [-7.42, -0.8, 11.5], [-10.67, -0.8, 11.51], [-6.03, 3.48, 12.69], [-9.05, -1.74, 12.69], [-3.02, 3.59, 12.8], [-4.62, 0.82, 12.8], [-1.41, 0.82, 12.8], [-6.03, -1.63, 12.8], [-10.65, 0.82, 12.8], [-7.44, 0.82, 12.8], [-3.02, 1.74, 13.52], [-6.03, -3.48, 13.52], [0.0, 0.0, 14.08], [-6.03, 0.0, 14.08], [-6.03, 3.48, 14.65], [-9.05, -1.74, 14.65], [-6.03, 1.63, 15.37], [-4.43, 4.41, 15.37], [-4.62, -0.82, 15.37], [-9.05, -3.59, 15.37], [-7.44, -0.82, 15.37], [-10.65, -0.82, 15.37], [-3.02, 1.74, 15.48], [-6.03, -3.48, 15.48], [-3.02, 3.61, 16.67], [-4.63, 0.81, 16.67], [-1.4, 0.81, 16.67], [-6.03, -1.61, 16.67], [-10.66, 0.81, 16.67], [-7.43, 0.81, 16.67], [-1.51, 2.61, 17.81], [-4.52, 2.61, 17.81], [-3.02, -0.0, 17.81], [-4.52, -2.61, 17.81], [-7.54, -2.61, 17.81], [-9.05, -0.0, 17.81], [-6.03, 1.61, 18.95], [-1.4, -0.81, 18.95], [-4.63, -0.81, 18.95], [-9.05, -3.61, 18.95], [-7.43, -0.81, 18.95], [-10.66, -0.81, 18.95], [-6.03, 3.48, 20.14], [-9.05, -1.74, 20.14], [-3.02, 3.59, 20.25], [-4.62, 0.82, 20.25], [-1.41, 0.82, 20.25], [-6.03, -1.63, 20.25], [-10.65, 0.82, 20.25], [-7.44, 0.82, 20.25], [-3.02, 1.74, 20.96], [-6.03, -3.48, 20.96], [0.0, 0.0, 21.53], [-6.03, 0.0, 21.53], [-6.03, 3.48, 22.1], [-9.05, -1.74, 22.1], [-6.03, 1.63, 22.81], [-4.43, 4.41, 22.81], [-4.62, -0.82, 22.81], [-9.05, -3.59, 22.81], [-7.44, -0.82, 22.81], [-10.65, -0.82, 22.81], [-3.02, 1.74, 22.92], [-6.03, -3.48, 22.92], [-3.02, 3.62, 24.13], [-4.63, 0.81, 24.11], [-1.39, 0.81, 24.11], [-6.03, -1.61, 24.11], [-10.67, 0.8, 24.11], [-7.43, 0.8, 24.11], [-10.55, -2.59, 25.23], [-4.54, 2.62, 25.25], [-3.02, 0.0, 25.24], [-7.55, 2.6, 25.26], [-7.54, -2.61, 25.22], [-9.05, 0.01, 25.26], [-6.02, 1.6, 26.38], [-1.39, -0.77, 26.47], [-4.63, -0.81, 26.38], [-9.06, -3.6, 26.39], [-7.43, -0.82, 26.39], [-10.69, -0.79, 26.48], [-6.05, 3.46, 27.52], [-9.03, -1.75, 27.54], [-3.04, 3.49, 27.56], [-4.7, 0.77, 27.76], [-1.46, 0.91, 27.63], [-6.01, -1.71, 27.65], [-7.61, -4.32, 27.62], [-7.34, 0.77, 27.77], [-3.07, 1.71, 28.28], [-8.99, 1.66, 28.26], [-6.05, -0.36, 29.06], [-6.08, -1.15, 50.97], [-7.83, 1.65, 50.75], [-4.62, 1.16, 50.75], [-2.79, -1.04, 50.74], [-3.07, 0.59, 49.94], [-6.08, 2.33, 48.83], [-4.6, -0.4, 48.49], [-7.47, -0.24, 48.5], [-6.17, -2.82, 48.49], [-6.08, -1.15, 47.46], [-3.06, 0.59, 46.28], [-4.57, -2.02, 46.28], [-6.08, 0.59, 46.28], [-7.59, -2.02, 46.28], [-6.08, 2.33, 45.08], [-7.54, 1.49, 44.08], [-4.61, 1.5, 44.08], [-3.06, -1.22, 44.07], [-6.08, -1.16, 43.84], [-3.06, 0.59, 42.66], [-4.52, -0.23, 41.84], [-7.63, -0.22, 41.84], [-6.08, -2.98, 41.83], [-6.08, 2.32, 41.35], [-6.08, -1.14, 39.75], [-7.64, 1.4, 39.26], [-4.52, 1.4, 39.26], [-3.06, -1.06, 39.27], [-3.06, 0.59, 38.44], [-6.08, 2.33, 37.26], [-4.61, -0.32, 37.02], [-7.54, -0.31, 37.02], [-6.08, -2.83, 37.03], [-6.08, -1.15, 36.02], [-3.06, 0.59, 34.82], [-4.57, -2.02, 34.82], [-6.08, 0.59, 34.82], [-7.59, -2.02, 34.82], [-6.08, 2.34, 33.69], [-7.53, 1.49, 32.61], [-4.6, 1.53, 32.61], [-3.12, -1.2, 32.63], [-6.07, -1.26, 32.47], [-3.13, 0.62, 31.31], [-4.57, -0.27, 30.43], [-7.53, -0.37, 30.4], [-5.95, -3.14, 30.2], [-6.0, 2.73, 29.97], [-3.07, 4.07, 50.97], [-1.8, 1.65, 50.75], [-7.63, -4.06, 50.75], [-8.82, -1.04, 50.74], [-9.1, 0.59, 49.94], [-9.1, -2.89, 48.83], [-10.63, -0.4, 48.49], [-1.44, -0.24, 48.5], [-3.16, 2.41, 48.49], [-3.06, 4.07, 47.46], [-9.09, 0.59, 46.28], [-10.6, -2.02, 46.28], [-9.1, -4.63, 46.28], [-4.57, 3.2, 46.28], [-9.09, -2.9, 45.08], [-1.51, 1.49, 44.08], [-7.63, -3.73, 44.08], [-9.09, -1.22, 44.07], [-3.06, 4.07, 43.84], [-9.09, 0.59, 42.66], [-10.55, -0.23, 41.84], [-1.6, -0.22, 41.84], [-3.06, 2.24, 41.83], [-9.09, -2.91, 41.35], [-3.06, 4.08, 39.75], [-1.61, 1.4, 39.26], [-7.54, -3.82, 39.26], [-9.09, -1.06, 39.27], [-9.1, 0.59, 38.44], [-9.09, -2.89, 37.26], [-10.65, -0.32, 37.02], [-1.51, -0.31, 37.02], [-3.06, 2.4, 37.03], [-3.06, 4.07, 36.02], [-9.09, 0.59, 34.82], [-10.6, -2.02, 34.82], [-9.1, -4.63, 34.82], [-4.57, 3.2, 34.82], [-9.09, -2.89, 33.66], [-1.55, 1.55, 32.58], [-7.65, -3.7, 32.57], [-9.04, -1.17, 32.66], [-3.01, 4.11, 32.32], [-8.97, 0.48, 31.24], [-10.39, -0.32, 30.43], [-1.73, -0.23, 30.47], [-3.16, 2.14, 30.21], [-9.07, -3.04, 29.86]], "relaxed_positions_A": [[-12.02, 0.02, 6.63], [-2.99, -1.72, 7.59], [-9.07, -1.75, 7.5], [-6.02, 1.68, 7.99], [-4.37, 4.44, 7.84], [-4.57, -0.83, 7.99], [-9.04, -3.62, 7.88], [-7.51, -0.85, 8.01], [-10.67, -0.8, 7.88], [-2.99, 1.76, 8.19], [-6.05, -3.49, 8.18], [-3.01, 3.61, 9.24], [-4.63, 0.81, 9.17], [-1.4, 0.81, 9.24], [-6.03, -1.61, 9.17], [-7.64, -4.41, 9.25], [-7.42, 0.81, 9.16], [-10.53, -2.6, 10.35], [-4.54, 2.63, 10.35], [-3.01, -0.02, 10.35], [-4.52, -2.61, 10.36], [-7.56, -2.61, 10.36], [-9.05, -0.01, 10.36], [-6.03, 1.6, 11.5], [-4.41, 4.42, 11.51], [-4.64, -0.81, 11.5], [-9.04, -3.61, 11.51], [-7.42, -0.8, 11.5], [-10.67, -0.8, 11.51], [-6.03, 3.48, 12.69], [-9.05, -1.74, 12.69], [-3.02, 3.59, 12.8], [-4.62, 0.82, 12.8], [-1.41, 0.82, 12.8], [-6.03, -1.63, 12.8], [-10.65, 0.82, 12.8], [-7.44, 0.82, 12.8], [-3.02, 1.74, 13.52], [-6.03, -3.48, 13.52], [0.0, 0.0, 14.08], [-6.03, 0.0, 14.08], [-6.03, 3.48, 14.65], [-9.05, -1.74, 14.65], [-6.03, 1.63, 15.37], [-4.43, 4.41, 15.37], [-4.62, -0.82, 15.37], [-9.05, -3.59, 15.37], [-7.44, -0.82, 15.37], [-10.65, -0.82, 15.37], [-3.02, 1.74, 15.48], [-6.03, -3.48, 15.48], [-3.02, 3.61, 16.67], [-4.63, 0.81, 16.67], [-1.4, 0.81, 16.67], [-6.03, -1.61, 16.67], [-10.66, 0.81, 16.67], [-7.43, 0.81, 16.67], [-1.51, 2.61, 17.81], [-4.52, 2.61, 17.81], [-3.02, 0.0, 17.81], [-4.52, -2.61, 17.81], [-7.54, -2.61, 17.81], [-9.05, 0.0, 17.81], [-6.03, 1.61, 18.95], [-1.4, -0.81, 18.95], [-4.63, -0.81, 18.95], [-9.05, -3.61, 18.95], [-7.43, -0.81, 18.95], [-10.66, -0.81, 18.95], [-6.03, 3.48, 20.14], [-9.05, -1.74, 20.14], [-3.02, 3.59, 20.25], [-4.62, 0.82, 20.25], [-1.41, 0.82, 20.25], [-6.03, -1.63, 20.25], [-10.65, 0.82, 20.25], [-7.44, 0.82, 20.25], [-3.02, 1.74, 20.96], [-6.03, -3.48, 20.96], [0.0, 0.0, 21.53], [-6.03, 0.0, 21.53], [-6.03, 3.48, 22.1], [-9.05, -1.74, 22.1], [-6.03, 1.63, 22.81], [-4.43, 4.41, 22.81], [-4.62, -0.82, 22.81], [-9.05, -3.59, 22.81], [-7.44, -0.82, 22.81], [-10.65, -0.82, 22.81], [-3.02, 1.74, 22.92], [-6.03, -3.48, 22.92], [-3.02, 3.62, 24.13], [-4.63, 0.82, 24.11], [-1.4, 0.81, 24.11], [-6.03, -1.62, 24.1], [-10.66, 0.8, 24.11], [-7.43, 0.8, 24.11], [-10.56, -2.59, 25.23], [-4.53, 2.61, 25.26], [-3.03, 0.01, 25.25], [-7.55, 2.6, 25.26], [-7.53, -2.61, 25.23], [-9.03, 0.0, 25.27], [-6.02, 1.6, 26.38], [-1.39, -0.77, 26.45], [-4.62, -0.82, 26.37], [-9.06, -3.6, 26.37], [-7.44, -0.83, 26.38], [-10.69, -0.79, 26.46], [-6.05, 3.46, 27.53], [-9.04, -1.77, 27.54], [-3.04, 3.53, 27.59], [-4.7, 0.77, 27.77], [-1.44, 0.9, 27.65], [-6.01, -1.71, 27.65], [-7.62, -4.33, 27.64], [-7.35, 0.76, 27.77], [-3.07, 1.73, 28.22], [-8.99, 1.65, 28.23], [-6.04, -0.37, 29.05], [-6.08, -1.22, 50.98], [-7.82, 1.58, 50.75], [-4.61, 1.1, 50.75], [-2.78, -1.11, 50.75], [-3.06, 0.52, 49.94], [-6.07, 2.26, 48.83], [-4.59, -0.47, 48.5], [-7.46, -0.31, 48.5], [-6.16, -2.88, 48.5], [-6.07, -1.22, 47.47], [-3.05, 0.52, 46.28], [-4.56, -2.09, 46.28], [-6.07, 0.53, 46.28], [-7.58, -2.09, 46.28], [-6.07, 2.26, 45.09], [-7.53, 1.43, 44.08], [-4.61, 1.43, 44.08], [-3.05, -1.28, 44.07], [-6.07, -1.22, 43.85], [-3.05, 0.52, 42.66], [-4.51, -0.29, 41.85], [-7.62, -0.29, 41.85], [-6.07, -3.05, 41.83], [-6.07, 2.25, 41.36], [-6.07, -1.21, 39.75], [-7.63, 1.34, 39.26], [-4.51, 1.34, 39.26], [-3.05, -1.13, 39.28], [-3.05, 0.52, 38.44], [-6.07, 2.27, 37.26], [-4.61, -0.38, 37.03], [-7.53, -0.38, 37.02], [-6.07, -2.89, 37.04], [-6.07, -1.22, 36.02], [-3.05, 0.52, 34.83], [-4.56, -2.09, 34.82], [-6.07, 0.53, 34.83], [-7.58, -2.09, 34.83], [-6.07, 2.27, 33.66], [-7.53, 1.42, 32.63], [-4.58, 1.46, 32.63], [-3.11, -1.27, 32.65], [-6.06, -1.34, 32.44], [-3.12, 0.57, 31.3], [-4.56, -0.33, 30.43], [-7.51, -0.43, 30.4], [-5.95, -3.21, 30.21], [-5.97, 2.71, 29.89], [-3.06, 4.01, 50.98], [-1.79, 1.58, 50.75], [-7.62, -4.13, 50.75], [-8.81, -1.11, 50.75], [-9.09, 0.52, 49.94], [-9.09, -2.96, 48.83], [-10.62, -0.47, 48.5], [-1.43, -0.31, 48.5], [-3.15, 2.34, 48.5], [-3.05, 4.0, 47.47], [-9.08, 0.52, 46.28], [-10.59, -2.09, 46.28], [-9.09, -4.7, 46.28], [-4.56, 3.13, 46.28], [-9.08, -2.96, 45.09], [-1.5, 1.43, 44.08], [-7.62, -3.79, 44.08], [-9.08, -1.28, 44.07], [-3.05, 4.0, 43.85], [-9.08, 0.52, 42.66], [-10.54, -0.29, 41.85], [-1.59, -0.29, 41.85], [-3.05, 2.18, 41.83], [-9.08, -2.97, 41.36], [-3.05, 4.02, 39.75], [-1.6, 1.34, 39.26], [-7.53, -3.89, 39.26], [-9.08, -1.13, 39.28], [-9.09, 0.52, 38.44], [-9.09, -2.95, 37.26], [-10.64, -0.38, 37.03], [-1.5, -0.38, 37.02], [-3.06, 2.33, 37.04], [-3.05, 4.01, 36.02], [-9.08, 0.52, 34.83], [-10.59, -2.09, 34.82], [-9.09, -4.7, 34.83], [-4.56, 3.13, 34.83], [-9.08, -2.96, 33.64], [-1.55, 1.49, 32.6], [-7.64, -3.77, 32.59], [-9.02, -1.23, 32.67], [-3.0, 4.03, 32.31], [-8.96, 0.41, 31.23], [-10.39, -0.4, 30.45], [-1.71, -0.3, 30.5], [-3.14, 2.08, 30.21], [-9.06, -3.17, 29.76]], "largest_force_eV_per_A": 0.079}, "notes_on_the_results": {"warnings": ["Alone, the slab of Mg₃Nb₆O₁₁ has states deep in its gap, as a face that isn't fully reconstructed does. Its bare levels, the dipole and the work may therefore be far from a real surface's, and so may the line-up where the crystals hardly bond.", "In the slab of Ba₅Ta₄O₁₅, the elements' potentials have shifted from the bulk's by amounts that differ by 0.41 eV, and their mean places its edges."]}, "run_times": ["structure search with the learned potential PET-MAD and D3 (216 atoms): 452 s on 16 vCPUs (AMD EPYC).", "r²SCAN+rVV10 potentials and edges of a bulk crystal in our DFT code, 2 runs (20 to 24 atoms): 6 s each on 16 vCPUs (AMD EPYC).", "HSE06 band edges of a bulk crystal in our DFT code (20 atoms): 12 s on 16 vCPUs (AMD EPYC).", "HSE06 band edges of a bulk crystal in our DFT code (24 atoms): 8 s on 60 vCPUs (AMD EPYC).", "r²SCAN+rVV10 relaxation of a slab in our DFT code, 3 runs (96 to 216 atoms): 79 to 2,966 s each on 16 vCPUs (AMD EPYC).", "r²SCAN+rVV10 single point of a slab in our DFT code, 3 runs (96 to 216 atoms): 43 to 782 s each on 16 vCPUs (AMD EPYC, Intel Xeon)."]}